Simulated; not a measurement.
{"material": "Pnma GeS(001) on P-3m1 Mg₃Nb₆O₁₁(11-20)", "family": "junctions of semiconductors and insulators", "design": {"substrate": "Mg3Nb6O11", "film": "GeS", "fit": 1}, "method": "One abrupt interface between two stoichiometric slabs in vacuum, at 0 K, with the film strained to the substrate. Indices are on the axes of each space group's standard setting. Each crystal was relaxed beforehand in r²SCAN+rVV10 in VASP. The learned potential PET-MAD ranked its faces and endings, and with D3 chose the arrangement, and but for magnetic metals and some other magnets set the film's thinning and inner displacements and each slab's far face, which DFT holds as they are. r²SCAN+rVV10 in our DFT code (PAW, 480 eV, dipole correction) relaxed up to 6 Å on each side of the interface, and the same atoms of each slab alone, for up to three pairs of endings. The values are those of the pair with the highest work of separation less the cost of its two cuts, which is the potential's less what the bare slabs gain in DFT. Band edges are those of the unstrained bulk crystals in HSE06, plus any spin–orbit shift from r²SCAN in VASP, lined up by the atoms' potentials in each slab's middle, and followed to the interface along any field there.", "check_against_measurements": {"summary": "The valence offsets were compared with published measurements on 103 pairs, whatever face was measured, and the conduction offsets on 40, many of them derived from measured gaps. They were 0.91 and 0.93 eV off (root mean square). Half of the valence offsets were within 0.38 eV, but 19 missed by over 1 eV, and the worst by 3.9 eV. Sorted afterwards, those with a face that is said to be made neutral by a partly filled plane, or with a warning of a field, did no better than predicting no change, and those with a gap of over 6 eV were about 1.2 eV off. The work and the dipole are unchecked. About a fifth of the library was added after this comparison: most of its magnets, ordered alloys and semimetals, every crystal of over 24 atoms, and those with Pr, Nd or a noble gas.", "properties": {"valence offset": {"bar": "missed, with a mean error in a change of 0.92 eV, against a bar of 0.35 and 1.76 for predicting no change", "least_change_taken_as_resolved": "0.95 eV"}, "conduction offset": {"bar": "missed, with a mean error in a change of 0.70 eV, against a bar of 0.35 and 1.42 for predicting no change", "least_change_taken_as_resolved": "0.95 eV"}}}, "warnings": ["Nothing tests how far the two crystals would react in time, or whether this interface could be grown. Other faces, endings or oxygen contents can give very different values."], "caution": "Some of these results are doubtful; see the notes after them.", "substrate": {"formula": "Mg3Nb6O11", "space_group": "P-3m1", "lattice_lengths_A": [6.031, 6.031, 7.445], "face": "(11-20)", "cells_in_the_ending": 1, "outer_planes_before_relaxing": "Nb₂O₃, Mg₃Nb₂O₅ at 1.5 Å, Nb₄O₆ at 3.0 Å (the cut goes through a plane of Nb₄O₆, and leaves it partly filled, with Nb₂O₃)", "on_the_relaxed_bare_face": "each element's outermost atom lies at a depth of 0.0 Å for O, 0.2 Å for Nb and 1.6 Å for Mg", "hse06_gap_eV": 1.18, "r2scan_rvv10_gap_without_spin_orbit_coupling_eV": 0.48, "spin_orbit_coupling_included": true, "bare_ionisation_energy_eV": 4.08, "bare_electron_affinity_eV": 2.9}, "film": {"formula": "GeS", "space_group": "Pnma", "lattice_lengths_A": [10.519, 3.602, 4.409], "face": "(001)", "cells_in_the_ending": 1, "outer_planes_before_relaxing": "Ge, S₂ at 1.6 Å, Ge at 2.2 Å", "on_the_relaxed_bare_face": "each element's outermost atom lies at a depth of 0.0 Å for Ge and 1.2 Å for S", "note": "The lattice lengths are the unstrained crystal's, and the bare levels the strained film's.", "hse06_gap_eV": 1.69, "r2scan_rvv10_gap_without_spin_orbit_coupling_eV": 1.3, "spin_orbit_coupling_included": true, "bare_ionisation_energy_eV": 5.11, "bare_electron_affinity_eV": 3.42}, "fit": "2 cells of GeS(001) on 1 of Mg₃Nb₆O₁₁(11-20), with [010] along [0001], in 77.8 Å² and 240 atoms; the film is strained by +3.4% and −0.7% in the plane and −2.6% along its normal", "values": {"valence_offset_eV": -0.48, "conduction_offset_eV": 0.03, "work_of_separation_J_per_m2": 1.5, "shortest_distance_across_A": 1.91, "interface_dipole_eV": 0.55, "alignment": "between types I and II, as the two conduction edges are nearly level"}, "standard_errors": {}, "definitions": {"valence_offset_eV": "The film's valence edge less the substrate's.", "conduction_offset_eV": "The film's conduction edge less the substrate's.", "work_of_separation_J_per_m2": "The energy to part the interface into two relaxed slabs, with the film still strained.", "shortest_distance_across_A": "The shortest distance between an atom of the substrate and one of the film.", "interface_dipole_eV": "How far joining raises the film's levels against the substrate's, from where a common vacuum level puts them."}, "search": ["the learned potential PET-MAD, with D3's dispersion, relaxed 32 placings of 2 pairs of endings, and has a work of separation of 1.42 J/m² for this one", "Mg₃Nb₆O₁₁ ends, before relaxing and in one cell of its face, in Nb₂O₃, Mg₃Nb₂O₅ at 1.5 Å, Nb₄O₆ at 3.0 Å (the cut goes through a plane of Nb₄O₆, and leaves it partly filled, with Nb₂O₃)", "GeS ends, before relaxing and in one cell of its face, in Ge, S₂ at 1.6 Å, Ge at 2.2 Å"], "other_endings": ["in the same DFT with Mg₃Nb₆O₁₁ ending in Nb₂O₃, Mg₃Nb₂O₅ at 1.6 Å (the cut goes through a plane of Nb₄O₆, and leaves it partly filled, with Nb₂O₃), which ranks 0.22 J/m² behind: valence offset −0.11 eV, conduction offset +0.40 eV, dipole +1.00 eV and work of separation 1.07 J/m², with a bare ionisation energy of 4.00 eV for Mg₃Nb₆O₁₁ and Ge–O nearest across (its joined cell's furthest atom, of S, moved 2.87 Å; less sure, for a field in a slab, next to no gap in the joined cell, states deep in a bare slab's gap, a rearranged joined cell, a rearranged bare slab and the start of a reaction or of mixing)"], "bonding": "shortest distance across 1.91 Å (Ge–O, the film's atom first); contacts within 1.17 times their covalent radii and 0.7 Å of both atoms' shortest: Ge–O 5.1 per nm² at 1.91–1.94 Å, S–Nb 3.9 per nm² at 2.46–2.90 Å, S–Mg 2.6 per nm² at 2.59–2.79 Å, Ge–Nb 2.6 per nm² at 2.88–3.09 Å", "structure": {"cell_A": [[7.445, 0.0, 0.0], [0.0, 10.446, 0.0], [0.0, 0.0, 60.48]], "symbols": "O O O Nb Nb Mg Mg Mg Nb Nb O O O O O Nb Nb O O O O O O Nb Nb Mg Mg Mg Nb Nb O O O O O Nb Nb O O O O O O Nb Nb Mg Mg Mg Nb Nb O O O O O Nb Nb O O O O O O Nb Nb Mg Mg Mg Nb Nb O O O O O Nb Nb O O O O O O Nb Nb Mg Mg Mg Nb Nb O O O O O Nb Nb O O O O O O Nb Nb Mg Mg Mg Nb Nb O O O O O Nb Nb O O O O O O Nb Nb Mg Mg Mg Nb Nb O O O O O Nb Nb O O O O O O Nb Nb Mg Mg Mg Nb Nb O O O O O Nb Nb O O O Ge S S Ge Ge S S Ge Ge S S Ge Ge S S Ge Ge S S Ge Ge S S Ge Ge S S Ge Ge S S Ge Ge S S Ge Ge S S Ge Ge S S Ge Ge S S Ge Ge S S Ge Ge S S Ge Ge S S Ge Ge S S Ge Ge S S Ge Ge S S Ge Ge S S Ge Ge S S Ge", "substrate_atoms": 160, "positions_from_the_learned_potential_A": [[3.66, 7.54, 7.05], [1.21, 4.41, 7.34], [6.11, 5.95, 7.28], [4.93, 4.42, 7.36], [2.5, 5.98, 7.29], [7.41, 5.22, 8.69], [7.01, 1.83, 8.95], [0.5, 8.55, 8.93], [2.46, 3.58, 8.65], [4.83, 6.92, 8.51], [1.42, 1.8, 8.68], [6.08, 8.61, 8.76], [3.76, 0.02, 8.84], [6.13, 3.49, 8.67], [1.26, 6.82, 8.66], [2.61, 6.02, 10.05], [4.83, 4.43, 10.04], [6.14, 6.02, 10.05], [1.29, 4.39, 10.1], [3.71, 2.62, 10.2], [3.74, 7.82, 10.15], [1.28, 9.65, 10.28], [6.19, 0.79, 10.3], [4.87, 9.63, 10.2], [2.61, 0.81, 10.18], [0.01, 10.43, 11.72], [6.85, 6.94, 11.67], [0.56, 3.47, 11.73], [2.6, 8.85, 11.69], [4.85, 1.6, 11.7], [1.39, 6.97, 11.65], [6.04, 3.48, 11.66], [3.73, 5.24, 11.67], [6.18, 8.81, 11.71], [1.26, 1.63, 11.69], [2.58, 0.81, 13.08], [4.86, 9.64, 13.08], [6.16, 0.82, 13.1], [1.28, 9.63, 13.1], [3.72, 7.83, 13.19], [3.72, 2.61, 13.19], [1.28, 4.41, 13.29], [6.16, 6.04, 13.29], [4.86, 4.42, 13.3], [2.58, 6.03, 13.3], [0.0, 5.22, 14.7], [6.88, 1.74, 14.7], [0.57, 8.71, 14.7], [2.58, 3.61, 14.7], [4.86, 6.84, 14.7], [1.39, 1.74, 14.7], [6.05, 8.71, 14.7], [3.72, 0.0, 14.7], [6.16, 3.59, 14.7], [1.28, 6.85, 14.7], [2.58, 6.03, 16.1], [4.86, 4.42, 16.1], [6.16, 6.04, 16.11], [1.28, 4.41, 16.11], [3.72, 2.61, 16.21], [3.72, 7.83, 16.21], [1.28, 9.63, 16.3], [6.16, 0.82, 16.3], [4.86, 9.64, 16.32], [2.58, 0.81, 16.32], [0.0, 0.0, 17.71], [6.88, 6.96, 17.71], [0.57, 3.48, 17.71], [2.58, 8.83, 17.71], [4.86, 1.61, 17.71], [1.39, 6.96, 17.71], [6.05, 3.48, 17.71], [3.72, 5.22, 17.71], [6.16, 8.82, 17.71], [1.28, 1.63, 17.71], [2.58, 0.81, 19.11], [4.86, 9.64, 19.11], [6.16, 0.82, 19.13], [1.28, 9.63, 19.13], [3.72, 7.83, 19.22], [3.72, 2.61, 19.22], [1.28, 4.41, 19.32], [6.16, 6.04, 19.32], [4.86, 4.42, 19.33], [2.58, 6.03, 19.33], [0.0, 5.22, 20.73], [6.88, 1.74, 20.73], [0.57, 8.71, 20.73], [2.58, 3.61, 20.73], [4.86, 6.84, 20.73], [1.39, 1.74, 20.73], [6.05, 8.71, 20.73], [3.72, 0.0, 20.73], [6.16, 3.59, 20.73], [1.28, 6.85, 20.73], [2.58, 6.03, 22.13], [4.86, 4.42, 22.13], [6.16, 6.04, 22.14], [1.28, 4.41, 22.14], [3.72, 2.61, 22.24], [3.72, 7.83, 22.24], [1.28, 9.63, 22.33], [6.16, 0.82, 22.33], [4.86, 9.64, 22.35], [2.58, 0.81, 22.35], [0.0, 0.0, 23.75], [6.88, 6.96, 23.75], [0.57, 3.48, 23.75], [2.58, 8.83, 23.75], [4.86, 1.61, 23.75], [1.39, 6.96, 23.75], [6.05, 3.48, 23.75], [3.72, 5.22, 23.75], [6.16, 8.82, 23.75], [1.28, 1.63, 23.75], [2.58, 0.81, 25.14], [4.86, 9.64, 25.14], [6.16, 0.82, 25.16], [1.28, 9.63, 25.16], [3.72, 7.83, 25.25], [3.72, 2.61, 25.25], [1.28, 4.41, 25.35], [6.16, 6.04, 25.35], [4.86, 4.42, 25.36], [2.58, 6.03, 25.36], [0.01, 5.23, 26.78], [6.88, 1.74, 26.75], [0.56, 8.69, 26.77], [2.57, 3.61, 26.76], [4.87, 6.84, 26.77], [1.4, 1.73, 26.73], [6.03, 8.71, 26.79], [3.71, 10.4, 26.76], [6.19, 3.59, 26.72], [1.3, 6.85, 26.79], [2.63, 6.0, 28.21], [4.86, 4.4, 28.1], [6.17, 6.07, 28.18], [1.3, 4.39, 28.23], [3.75, 2.57, 28.14], [3.71, 7.83, 28.36], [1.28, 9.57, 28.4], [6.11, 0.81, 28.3], [4.83, 9.64, 28.43], [2.56, 0.76, 28.35], [7.41, 0.07, 29.7], [6.86, 7.05, 29.86], [0.58, 3.45, 29.88], [2.57, 8.88, 29.91], [4.83, 1.7, 29.8], [1.42, 6.9, 29.85], [6.04, 3.61, 29.82], [3.82, 5.17, 29.7], [6.15, 8.89, 29.84], [1.23, 1.63, 29.62], [2.52, 1.03, 31.15], [4.91, 9.81, 31.24], [6.14, 0.93, 31.05], [1.18, 9.78, 31.21], [3.51, 2.64, 30.9], [1.22, 1.02, 53.43], [6.8, 2.02, 52.19], [1.21, 9.42, 52.15], [6.8, 4.44, 51.69], [6.8, 9.73, 50.58], [1.22, 4.16, 50.14], [6.8, 7.38, 50.0], [1.22, 1.8, 49.43], [1.22, 7.08, 48.44], [6.8, 2.15, 47.87], [1.22, 9.43, 47.77], [6.8, 4.5, 47.24], [6.81, 9.72, 46.19], [1.22, 4.21, 45.66], [6.8, 7.36, 45.61], [1.21, 1.84, 45.09], [1.21, 7.07, 44.04], [6.8, 2.14, 43.53], [1.22, 9.43, 43.47], [6.8, 4.5, 42.95], [6.81, 9.72, 41.9], [1.22, 4.21, 41.37], [6.8, 7.36, 41.31], [1.21, 1.84, 40.8], [1.21, 7.07, 39.75], [6.8, 2.14, 39.23], [1.22, 9.43, 39.17], [6.8, 4.5, 38.65], [6.81, 9.72, 37.6], [1.22, 4.19, 37.05], [6.79, 7.41, 36.79], [1.15, 1.8, 36.59], [1.29, 7.03, 35.36], [6.75, 1.95, 35.02], [1.39, 9.47, 34.54], [6.89, 4.14, 34.15], [7.42, 9.3, 32.65], [0.98, 3.1, 32.42], [0.02, 7.0, 32.51], [1.99, 6.19, 31.57], [4.94, 1.02, 53.43], [3.08, 2.02, 52.19], [4.94, 9.42, 52.15], [3.08, 4.44, 51.69], [3.08, 9.73, 50.58], [4.95, 4.16, 50.14], [3.08, 7.38, 50.0], [4.94, 1.8, 49.43], [4.94, 7.08, 48.44], [3.08, 2.15, 47.87], [4.94, 9.43, 47.77], [3.08, 4.5, 47.24], [3.08, 9.72, 46.19], [4.94, 4.21, 45.66], [3.08, 7.36, 45.61], [4.94, 1.84, 45.09], [4.93, 7.07, 44.04], [3.07, 2.14, 43.53], [4.94, 9.43, 43.47], [3.08, 4.5, 42.95], [3.08, 9.72, 41.9], [4.94, 4.21, 41.37], [3.08, 7.36, 41.31], [4.94, 1.84, 40.8], [4.93, 7.07, 39.75], [3.07, 2.14, 39.23], [4.94, 9.43, 39.17], [3.08, 4.5, 38.65], [3.08, 9.72, 37.6], [4.94, 4.22, 37.04], [3.1, 7.39, 36.99], [4.98, 1.85, 36.66], [4.84, 7.24, 35.26], [3.1, 2.07, 35.0], [4.98, 9.59, 34.89], [2.7, 4.3, 33.66], [3.3, 0.06, 33.7], [4.92, 3.84, 32.81], [3.7, 7.78, 31.92], [5.33, 5.11, 30.89]], "relaxed_positions_A": [[3.66, 7.54, 7.05], [1.21, 4.41, 7.34], [6.11, 5.95, 7.28], [4.93, 4.42, 7.36], [2.5, 5.98, 7.29], [7.41, 5.22, 8.69], [7.01, 1.83, 8.95], [0.5, 8.55, 8.93], [2.46, 3.58, 8.65], [4.83, 6.92, 8.51], [1.42, 1.8, 8.68], [6.08, 8.61, 8.76], [3.76, 0.02, 8.84], [6.13, 3.49, 8.67], [1.26, 6.82, 8.66], [2.61, 6.02, 10.05], [4.83, 4.43, 10.04], [6.14, 6.02, 10.05], [1.29, 4.39, 10.1], [3.71, 2.62, 10.2], [3.74, 7.82, 10.15], [1.28, 9.65, 10.28], [6.19, 0.79, 10.3], [4.87, 9.63, 10.2], [2.61, 0.81, 10.18], [0.01, 10.43, 11.72], [6.85, 6.94, 11.67], [0.56, 3.47, 11.73], [2.6, 8.85, 11.69], [4.85, 1.6, 11.7], [1.39, 6.97, 11.65], [6.04, 3.48, 11.66], [3.73, 5.24, 11.67], [6.18, 8.81, 11.71], [1.26, 1.63, 11.69], [2.58, 0.81, 13.08], [4.86, 9.64, 13.08], [6.16, 0.82, 13.1], [1.28, 9.63, 13.1], [3.72, 7.83, 13.19], [3.72, 2.61, 13.19], [1.28, 4.41, 13.29], [6.16, 6.04, 13.29], [4.86, 4.42, 13.3], [2.58, 6.03, 13.3], [0.0, 5.22, 14.7], [6.88, 1.74, 14.7], [0.57, 8.71, 14.7], [2.58, 3.61, 14.7], [4.86, 6.84, 14.7], [1.39, 1.74, 14.7], [6.05, 8.71, 14.7], [3.72, 0.0, 14.7], [6.16, 3.59, 14.7], [1.28, 6.85, 14.7], [2.58, 6.03, 16.1], [4.86, 4.42, 16.1], [6.16, 6.04, 16.11], [1.28, 4.41, 16.11], [3.72, 2.61, 16.21], [3.72, 7.83, 16.21], [1.28, 9.63, 16.3], [6.16, 0.82, 16.3], [4.86, 9.64, 16.32], [2.58, 0.81, 16.32], [0.0, 0.0, 17.71], [6.88, 6.96, 17.71], [0.57, 3.48, 17.71], [2.58, 8.83, 17.71], [4.86, 1.61, 17.71], [1.39, 6.96, 17.71], [6.05, 3.48, 17.71], [3.72, 5.22, 17.71], [6.16, 8.82, 17.71], [1.28, 1.63, 17.71], [2.58, 0.81, 19.11], [4.86, 9.64, 19.11], [6.16, 0.82, 19.13], [1.28, 9.63, 19.13], [3.72, 7.83, 19.22], [3.72, 2.61, 19.22], [1.28, 4.41, 19.32], [6.16, 6.04, 19.32], [4.86, 4.42, 19.33], [2.58, 6.03, 19.33], [0.0, 5.22, 20.73], [6.88, 1.74, 20.73], [0.57, 8.71, 20.73], [2.58, 3.61, 20.73], [4.86, 6.84, 20.73], [1.39, 1.74, 20.73], [6.05, 8.71, 20.73], [3.72, 0.0, 20.73], [6.16, 3.59, 20.73], [1.28, 6.85, 20.73], [2.58, 6.03, 22.13], [4.86, 4.42, 22.13], [6.16, 6.04, 22.14], [1.28, 4.41, 22.14], [3.72, 2.61, 22.24], [3.72, 7.83, 22.24], [1.28, 9.63, 22.33], [6.16, 0.82, 22.33], [4.86, 9.64, 22.35], [2.58, 0.81, 22.35], [0.0, 0.0, 23.75], [6.88, 6.96, 23.75], [0.57, 3.48, 23.75], [2.58, 8.83, 23.75], [4.86, 1.61, 23.75], [1.39, 6.96, 23.75], [6.05, 3.48, 23.75], [3.72, 5.22, 23.75], [6.16, 8.82, 23.75], [1.28, 1.63, 23.75], [2.58, 0.81, 25.14], [4.86, 9.64, 25.14], [6.16, 0.82, 25.16], [1.28, 9.63, 25.16], [3.72, 7.83, 25.25], [3.72, 2.61, 25.25], [1.28, 4.41, 25.35], [6.16, 6.04, 25.35], [4.86, 4.42, 25.36], [2.58, 6.03, 25.36], [0.01, 5.23, 26.78], [6.88, 1.74, 26.74], [0.57, 8.69, 26.77], [2.57, 3.6, 26.76], [4.87, 6.84, 26.77], [1.4, 1.71, 26.75], [6.04, 8.71, 26.79], [3.71, 10.4, 26.77], [6.19, 3.59, 26.73], [1.31, 6.84, 26.8], [2.63, 6.0, 28.22], [4.86, 4.39, 28.11], [6.17, 6.06, 28.17], [1.3, 4.39, 28.23], [3.72, 2.57, 28.16], [3.72, 7.83, 28.36], [1.29, 9.56, 28.41], [6.13, 0.82, 28.3], [4.85, 9.64, 28.42], [2.57, 0.76, 28.35], [7.41, 0.07, 29.69], [6.87, 7.04, 29.83], [0.57, 3.43, 29.83], [2.59, 8.85, 29.89], [4.82, 1.7, 29.79], [1.43, 6.85, 29.91], [6.04, 3.59, 29.82], [3.84, 5.16, 29.72], [6.16, 8.88, 29.81], [1.24, 1.61, 29.62], [2.52, 1.02, 31.13], [4.93, 9.82, 31.22], [6.14, 0.96, 31.04], [1.18, 9.75, 31.22], [3.53, 2.63, 30.96], [1.23, 1.05, 53.37], [6.81, 2.05, 52.13], [1.22, 9.45, 52.09], [6.81, 4.47, 51.63], [6.81, 9.76, 50.52], [1.23, 4.19, 50.08], [6.81, 7.42, 49.95], [1.22, 1.83, 49.37], [1.22, 7.12, 48.38], [6.81, 2.19, 47.81], [1.23, 9.46, 47.71], [6.81, 4.53, 47.18], [6.81, 9.75, 46.14], [1.23, 4.24, 45.61], [6.81, 7.39, 45.55], [1.22, 1.87, 45.04], [1.22, 7.1, 43.98], [6.81, 2.17, 43.47], [1.23, 9.46, 43.41], [6.81, 4.53, 42.89], [6.81, 9.75, 41.84], [1.23, 4.24, 41.31], [6.81, 7.39, 41.26], [1.22, 1.87, 40.74], [1.22, 7.1, 39.69], [6.81, 2.17, 39.17], [1.23, 9.46, 39.11], [6.81, 4.53, 38.59], [6.81, 9.75, 37.54], [1.24, 4.22, 37.02], [6.8, 7.44, 36.78], [1.15, 1.83, 36.55], [1.3, 7.09, 35.32], [6.76, 2.02, 34.99], [1.34, 9.55, 34.56], [6.96, 4.2, 34.1], [7.38, 9.31, 32.62], [1.0, 3.15, 32.37], [0.02, 7.02, 32.56], [2.0, 6.23, 31.63], [4.95, 1.05, 53.37], [3.09, 2.05, 52.13], [4.94, 9.45, 52.09], [3.09, 4.47, 51.63], [3.09, 9.76, 50.52], [4.95, 4.19, 50.08], [3.09, 7.42, 49.95], [4.95, 1.83, 49.37], [4.95, 7.12, 48.38], [3.09, 2.19, 47.81], [4.95, 9.46, 47.71], [3.09, 4.53, 47.18], [3.09, 9.75, 46.14], [4.95, 4.24, 45.61], [3.08, 7.39, 45.55], [4.95, 1.87, 45.04], [4.94, 7.1, 43.98], [3.08, 2.17, 43.47], [4.95, 9.46, 43.41], [3.09, 4.53, 42.89], [3.09, 9.75, 41.84], [4.95, 4.24, 41.31], [3.08, 7.39, 41.26], [4.95, 1.87, 40.74], [4.94, 7.1, 39.69], [3.08, 2.17, 39.17], [4.95, 9.46, 39.11], [3.09, 4.53, 38.59], [3.09, 9.75, 37.54], [4.94, 4.26, 36.99], [3.09, 7.41, 36.98], [4.98, 1.89, 36.6], [4.85, 7.26, 35.26], [3.07, 2.13, 34.98], [4.97, 9.62, 34.95], [2.7, 4.4, 33.57], [3.28, 0.07, 33.74], [4.95, 3.86, 32.81], [3.76, 7.77, 31.92], [5.37, 5.08, 30.88]], "largest_force_eV_per_A": 0.052}, "notes_on_the_results": {"warnings": ["Alone, the slab of Mg₃Nb₆O₁₁ has states deep in its gap, as a face that isn't fully reconstructed does. Its bare levels, the dipole and the work may therefore be far from a real surface's, and so may the line-up where the crystals hardly bond.", "The joined cell has rearranged, moving an atom of Ge in GeS by 2.1 Å, and another search could end elsewhere.", "The crystals have begun to react or mix, and the values include that. These atoms have lost at least half of their shortest bonds to their own crystal, and are bonded to the other: 1 S of GeS (from Ge to Nb) and 1 Ge of GeS (from S to O)."]}, "run_times": ["structure search with the learned potential PET-MAD and D3 (240 atoms): 937 s on 16 vCPUs (AMD EPYC).", "r²SCAN+rVV10 potentials and edges of a bulk crystal in our DFT code, 2 runs (8 to 20 atoms): 6 s each on 16 vCPUs (AMD EPYC, Intel Xeon).", "HSE06 band edges of a bulk crystal in our DFT code, 2 runs (8 to 20 atoms): 6 to 12 s each on 16 vCPUs (AMD EPYC).", "r²SCAN+rVV10 relaxation of a slab in our DFT code, 5 runs (80 to 240 atoms): 48 to 984 s each on 16 vCPUs (AMD EPYC).", "r²SCAN+rVV10 single point of a slab in our DFT code, 5 runs (80 to 240 atoms): 44 to 514 s each on 16 vCPUs (AMD EPYC, Intel Xeon)."]}